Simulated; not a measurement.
{"material": "P4/mbm Nb₃Si₂(110) on C2/m SrBi₂O₄(100)", "family": "metals on semiconductors and insulators", "design": {"substrate": "SrBi2O4", "film": "Nb3Si2", "fit": 1}, "method": "One abrupt interface between two stoichiometric slabs in vacuum, at 0 K, with the film strained to the substrate. Indices are on the axes of each space group's standard setting. Each crystal was relaxed beforehand in r²SCAN+rVV10 in VASP. The learned potential PET-MAD ranked its faces and endings, and with D3 chose the arrangement, and but for magnetic metals and some other magnets set the film's thinning and inner displacements and each slab's far face, which DFT holds as they are. r²SCAN+rVV10 in our DFT code (PAW, 480 eV, dipole correction) relaxed up to 6 Å on each side of the interface, and the same atoms of each slab alone, for up to three pairs of endings. The values are those of the pair with the highest work of separation less the cost of its two cuts, which is the potential's less what the bare slabs gain in DFT. Band edges are those of the unstrained bulk crystals in HSE06, plus any spin–orbit shift from r²SCAN in VASP, lined up by the atoms' potentials in each slab's middle, and followed to the interface along any field there.", "check_against_measurements": {"summary": "The barriers were compared with published measurements on 249 pairs, whatever face was measured and with a pair's two barriers related by its measured gap, and were 0.45 eV off for electrons and 0.53 for holes (root mean square), with the largest misses on wide gaps. Their differences between two substrates under one metal beat predicting none, though for electrons only narrowly without the gaps of over 5 eV, but those between two metals on one substrate didn't: they were 0.44 eV off against 0.38, though 70% of those measured at 0.2 eV or more had the right sign. The works were compared with those of 62 pairs, mostly from liquid drops on ceramics or glass and then raised by 28% (the median by which the solid metals' calculated surface energies exceed their liquids' measured surface tensions), and were 0.76 J/m² too high on average, most of all on nitrides, SiC and diamond, and their differences were worse than predicting none (1.04 against 0.54 J/m²). The dipole is unchecked. Where two metals' barriers were calculated to differ by 0.65 eV or more, the measured difference was typically a third of that, so a ranking of metals is the calculation's, and may not hold in real contacts. The 25 electron barriers that were calculated at 0.6 eV or less, with 1.5 eV or more for holes, were 0.5 eV too low on average. About a fifth of the library was added after this comparison: most of its magnets, ordered alloys and semimetals, every crystal of over 24 atoms, and those with Pr, Nd or a noble gas. Eleven electron barriers with those metals, seven of them Cr's, were then 0.77 eV off, or 0.43 without Cr on BN, which was 2.2 eV too low. Three more were stopped unfinished.", "properties": {"electron barrier": {"bar": "missed, with an error in a change of substrate of 0.63 eV, against a bar of 0.40 and 1.31 for predicting no change", "least_change_taken_as_resolved": "0.65 eV"}, "hole barrier": {"bar": "missed, with an error in a change of substrate of 0.80 eV, against a bar of 0.40 and 1.71 for predicting no change", "least_change_taken_as_resolved": "0.8 eV"}}, "failed": {"a barrier's change between two metals on one substrate": "an error of 0.44 eV, against a bar of 0.40 and 0.38 for predicting no change", "work of separation": "an error in a change of 1.04 J/m², against a bar of 0.45 and 0.54 for predicting no change"}}, "known_limit": "Against measurements of liquid metals on crystals with a gap, this method's works of separation did worse than predicting no change. They are those of ideal, clean faces, and can be many times the measured ones, above all on diamond, SiC and nitrides. Our DFT code often warns that a k-mesh, which is shifted off Γ, lacks the crystal's symmetry. For 107 bulk crystals with that warning, the HSE06 gaps were within 0.1 eV of VASP's. Its effect on the slabs is untested.", "warnings": ["Nothing tests how far the two crystals would react in time, or whether this interface could be grown. Other faces, endings or oxygen contents can give very different values."], "caution": "Some of these results are doubtful; see the notes after them.", "substrate": {"formula": "SrBi2O4", "space_group": "C2/m", "lattice_lengths_A": [19.207, 4.337, 6.036], "face": "(100)", "cells_in_the_ending": 1, "outer_planes_before_relaxing": "BiO₂, Bi at 0.4 Å, O at 1.9 Å, O at 2.5 Å", "on_the_relaxed_bare_face": "each element's outermost atom lies at a depth of 0.0 Å for Bi, 0.3 Å for O and 3.1 Å for Sr", "hse06_gap_eV": 3.53, "r2scan_rvv10_gap_without_spin_orbit_coupling_eV": 2.99, "spin_orbit_coupling_included": true, "bare_ionisation_energy_eV": 5.39, "bare_electron_affinity_eV": 1.85}, "film": {"formula": "Nb3Si2", "space_group": "P4/mbm", "lattice_lengths_A": [6.72, 6.72, 3.497], "face": "(110)", "cells_in_the_ending": 1, "outer_planes_before_relaxing": "Si, Nb at 0.4 Å, Nb₂ at 1.2 Å, Nb at 1.9 Å", "on_the_relaxed_bare_face": "each element's outermost atom lies at a depth of 0.0 Å for Si and 0.5 Å for Nb", "note": "The lattice lengths are the unstrained crystal's, and the bare levels the strained film's.", "bare_work_function_eV": 4.55}, "fit": "3 cells of Nb₃Si₂(110) on 4 of SrBi₂O₄(100), with [001] along [021], in 104.7 Å² and 202 atoms; the film is strained by +4.4% and +0.5% in the plane and −1.5% along its normal", "values": {"electron_barrier_eV": 0.49, "hole_barrier_eV": 3.05, "work_of_separation_J_per_m2": 1.83, "shortest_distance_across_A": 1.63, "interface_dipole_eV": 2.21}, "standard_errors": {}, "definitions": {"electron_barrier_eV": "The substrate's conduction edge less the Fermi level.", "hole_barrier_eV": "The Fermi level less the substrate's valence edge.", "work_of_separation_J_per_m2": "The energy to part the interface into two relaxed slabs, with the film still strained.", "shortest_distance_across_A": "The shortest distance between an atom of the substrate and one of the film.", "interface_dipole_eV": "How far joining raises the film's levels against the substrate's, from where a common vacuum level puts them."}, "search": ["the learned potential PET-MAD, with D3's dispersion, relaxed 32 placings of 3 pairs of endings, and has a work of separation of 1.92 J/m² for this one", "SrBi₂O₄ ends, before relaxing and in one cell of its face, in BiO₂, Bi at 0.4 Å, O at 1.9 Å, O at 2.5 Å", "Nb₃Si₂ ends, before relaxing and in one cell of its face, in Si, Nb at 0.4 Å, Nb₂ at 1.2 Å, Nb at 1.9 Å"], "other_endings": ["in the same DFT with Nb₃Si₂ ending in Nb₂Si₂, Si at 1.2 Å, Nb at 1.6 Å, Nb₂ at 2.4 Å, which ranks 0.99 J/m² behind: electron barrier 0.48 eV, hole barrier 3.05 eV, dipole +2.19 eV and work of separation 0.84 J/m², with a bare work function of 4.53 eV for Nb₃Si₂ and Nb–O nearest across (its joined cell's furthest atom, of O, moved 1.71 Å; less sure, for a rearranged joined cell and the start of a reaction or of mixing)", "in the same DFT with Nb₃Si₂ ending in NbSi, Si at 1.2 Å, Nb at 1.6 Å, Nb₂ at 2.4 Å (the cut goes through a plane of Nb₂Si₂, and leaves it partly filled, with NbSi), which ranks 1.15 J/m² behind: electron barrier 0.77 eV, hole barrier 2.77 eV, dipole +1.91 eV and work of separation 0.70 J/m², with a bare work function of 4.53 eV for Nb₃Si₂ and Nb–O nearest across (its joined cell's furthest atom, of O, moved 1.33 Å; less sure, for a rearranged joined cell and the start of a reaction or of mixing)"], "bonding": "shortest distance across 1.63 Å (Si–O, the film's atom first); contacts within 1.17 times their covalent radii and 0.7 Å of both atoms' shortest: Si–O 1.9 per nm² at 1.63–1.67 Å, Nb–O 4.8 per nm² at 1.79–2.17 Å, Si–Bi 1.0 per nm² at 2.72 Å, Nb–Bi 1.9 per nm² at 2.90–2.96 Å", "structure": {"cell_A": [[8.675, 6.036, 0.0], [-8.675, 6.036, 0.0], [0.0, 0.0, 44.8]], "symbols": "Bi O O Bi O O Sr Sr O O Bi O O Bi Bi O O Bi O O Sr Sr O O Bi O O Bi Bi O O Bi O O Sr Sr O O Bi O O Bi Bi O O Bi O O Sr Sr O O Bi O O Bi Bi O O Bi O O Sr Sr O O Bi O O Bi Bi O O Bi O O Sr Sr O O Bi O O Bi Bi O O Bi O O Sr Sr O O Bi O O Bi Bi O O Bi O O Sr Sr O O Bi O O Bi Nb Nb Si Si Si Nb Nb Nb Nb Si Nb Nb Si Si Si Nb Nb Nb Nb Si Nb Nb Si Si Si Nb Nb Nb Nb Si Nb Nb Si Si Si Nb Nb Nb Nb Si Nb Nb Si Si Si Nb Nb Nb Nb Si Nb Nb Si Si Si Nb Nb Nb Nb Si Nb Nb Si Si Si Nb Nb Nb Nb Si Nb Nb Si Si Si Nb Nb Nb Nb Si Nb Nb Si Si Si Nb Nb Nb Nb Si", "substrate_atoms": 112, "positions_from_the_learned_potential_A": [[-2.17, 9.14, 6.8], [4.34, 3.73, 7.09], [6.51, 5.21, 7.14], [4.34, 5.89, 7.22], [-2.17, 8.42, 8.69], [0.0, 11.88, 9.24], [4.34, 3.43, 9.86], [-2.17, 6.59, 10.38], [-2.17, 10.22, 11.01], [-4.34, 7.63, 11.55], [-2.17, 10.15, 13.02], [4.34, 4.8, 13.17], [-2.17, 6.28, 13.17], [-0.0, 6.93, 13.46], [4.34, 3.79, 16.35], [-2.17, 10.47, 16.63], [4.34, 5.92, 16.64], [-2.17, 6.6, 16.79], [-0.0, 9.12, 18.26], [-2.17, 6.53, 18.81], [-2.22, 10.16, 19.43], [-4.3, 7.06, 19.74], [4.41, 4.96, 20.58], [-1.41, 8.58, 21.46], [-0.03, 10.03, 22.4], [6.02, 4.52, 23.43], [-4.34, 8.36, 21.84], [-2.6, 7.66, 22.97], [2.17, 3.1, 6.8], [0.0, 3.73, 7.09], [2.17, 5.21, 7.14], [-0.0, 5.89, 7.22], [2.17, 2.38, 8.69], [4.34, 5.84, 9.24], [0.0, 3.43, 9.86], [-6.5, 6.59, 10.38], [2.17, 4.19, 11.01], [0.0, 1.6, 11.55], [2.17, 4.11, 13.02], [0.0, 4.8, 13.17], [-6.51, 6.28, 13.17], [-4.34, 6.93, 13.46], [0.0, 3.79, 16.35], [2.17, 4.43, 16.63], [0.0, 5.92, 16.64], [-6.51, 6.6, 16.79], [4.34, 3.08, 18.26], [-6.47, 6.45, 18.83], [2.18, 4.16, 19.39], [-0.05, 1.17, 19.83], [0.05, 4.92, 20.61], [1.48, 2.57, 21.39], [3.98, 4.61, 22.53], [1.64, 4.73, 24.17], [0.48, 0.53, 23.55], [-6.16, 7.3, 22.77], [2.17, 9.14, 6.8], [0.0, 9.77, 7.09], [-6.5, 5.21, 7.14], [-0.0, 11.93, 7.22], [2.17, 8.42, 8.69], [-4.34, 5.84, 9.24], [0.0, 9.46, 9.86], [2.17, 6.59, 10.38], [2.17, 10.22, 11.01], [0.0, 7.63, 11.55], [2.17, 10.15, 13.02], [0.0, 10.83, 13.17], [2.17, 6.28, 13.17], [4.34, 6.93, 13.46], [0.0, 9.82, 16.35], [2.17, 10.47, 16.63], [0.0, 11.95, 16.64], [2.17, 6.6, 16.79], [-4.34, 3.08, 18.26], [2.21, 6.61, 18.84], [2.06, 10.02, 19.37], [-0.01, 7.17, 19.86], [-0.04, 11.01, 20.62], [1.48, 8.74, 21.56], [-4.3, 4.52, 22.62], [2.38, 9.8, 24.74], [-1.04, 5.89, 23.75], [1.57, 6.97, 22.94], [-2.17, 3.1, 6.8], [-4.33, 3.73, 7.09], [-2.17, 5.21, 7.14], [-4.34, 5.89, 7.22], [-2.17, 2.38, 8.69], [0.0, 5.84, 9.24], [-4.34, 3.43, 9.86], [6.51, 6.59, 10.38], [-2.17, 4.19, 11.01], [4.34, 7.63, 11.55], [-2.17, 4.11, 13.02], [-4.34, 4.8, 13.17], [6.51, 6.28, 13.17], [-0.0, 0.89, 13.46], [-4.34, 3.79, 16.35], [-2.17, 4.43, 16.63], [-4.34, 5.92, 16.64], [6.51, 6.6, 16.79], [-0.0, 3.08, 18.26], [6.46, 6.52, 18.81], [-2.15, 4.1, 19.37], [4.47, 7.4, 20.15], [-4.5, 3.97, 20.68], [-1.64, 2.55, 21.14], [-0.26, 3.69, 22.24], [-2.97, 5.94, 21.76], [3.68, 6.87, 22.62], [5.96, 7.77, 24.05], [-0.26, 4.37, 37.62], [-2.38, 7.33, 37.62], [2.29, 3.83, 38.0], [-4.94, 7.87, 38.0], [0.12, 6.85, 36.86], [1.57, 1.83, 36.36], [-1.32, 8.86, 35.58], [1.56, 4.85, 35.58], [-1.32, 5.85, 34.82], [3.01, 2.83, 34.45], [-6.11, 6.47, 33.25], [0.57, 3.22, 33.25], [-0.61, 7.85, 33.25], [0.86, 5.86, 33.25], [3.02, 2.83, 32.06], [-1.32, 5.85, 31.65], [1.57, 4.84, 30.91], [-1.32, 8.87, 30.91], [1.57, 1.83, 30.19], [0.13, 6.86, 29.76], [-0.31, 4.45, 28.63], [-2.3, 7.24, 28.59], [2.29, 3.86, 28.55], [-4.91, 7.85, 28.55], [0.21, 6.8, 27.37], [1.52, 1.84, 27.07], [-1.2, 8.82, 26.3], [1.61, 4.8, 25.97], [-1.3, 5.83, 25.55], [3.06, 2.49, 25.14], [-3.16, 2.36, 37.62], [-5.28, 5.31, 37.62], [-0.6, 1.81, 38.0], [-7.83, 5.86, 38.0], [-2.77, 4.84, 36.86], [7.35, 5.85, 36.36], [-4.21, 6.85, 35.58], [-1.33, 2.84, 35.58], [-4.22, 3.84, 34.82], [0.12, 0.82, 34.45], [-0.33, 10.49, 33.25], [6.35, 7.24, 33.25], [-3.5, 5.84, 33.25], [-2.03, 3.84, 33.25], [0.12, 0.82, 32.06], [-4.21, 3.84, 31.65], [-1.32, 2.83, 30.91], [-4.21, 6.85, 30.91], [7.34, 5.84, 30.18], [-2.77, 4.84, 29.77], [-3.21, 2.44, 28.61], [-5.24, 5.26, 28.6], [-0.64, 1.83, 28.58], [-7.83, 5.84, 28.59], [-2.77, 4.81, 27.41], [7.39, 5.82, 26.98], [-4.12, 6.74, 26.26], [-1.28, 2.93, 26.3], [-4.34, 3.86, 25.61], [0.09, 0.95, 25.08], [2.63, 6.38, 37.62], [0.51, 9.34, 37.62], [5.18, 5.84, 38.0], [-2.05, 9.88, 38.0], [3.01, 8.87, 36.86], [4.46, 3.84, 36.36], [1.57, 10.87, 35.58], [4.46, 6.86, 35.58], [1.57, 7.86, 34.82], [5.91, 4.84, 34.45], [-3.22, 8.48, 33.25], [3.46, 5.23, 33.25], [2.28, 9.87, 33.25], [3.75, 7.87, 33.25], [5.91, 4.84, 32.06], [1.57, 7.86, 31.65], [4.46, 6.85, 30.91], [1.57, 10.88, 30.91], [4.46, 3.83, 30.17], [3.01, 8.87, 29.82], [2.57, 6.47, 28.63], [0.55, 9.28, 28.6], [5.18, 5.85, 28.54], [-2.06, 9.86, 28.54], [3.06, 8.87, 27.52], [4.43, 3.83, 26.94], [1.58, 10.93, 26.25], [4.31, 6.84, 26.27], [1.65, 8.1, 25.68], [5.96, 4.77, 25.08]], "relaxed_positions_A": [[-2.17, 9.14, 6.8], [4.34, 3.73, 7.09], [6.51, 5.21, 7.14], [4.34, 5.89, 7.22], [-2.17, 8.42, 8.69], [0.0, 11.88, 9.24], [4.34, 3.43, 9.86], [-2.17, 6.59, 10.38], [-2.17, 10.22, 11.01], [-4.34, 7.63, 11.55], [-2.17, 10.15, 13.02], [4.34, 4.8, 13.17], [-2.17, 6.28, 13.17], [0.0, 6.93, 13.46], [4.34, 3.79, 16.35], [-2.17, 10.47, 16.63], [4.34, 5.92, 16.64], [-2.17, 6.6, 16.79], [0.0, 9.12, 18.26], [-2.17, 6.6, 18.8], [-2.21, 10.14, 19.45], [-4.31, 7.05, 19.79], [4.43, 4.96, 20.54], [-1.41, 8.6, 21.5], [-0.03, 10.06, 22.42], [6.03, 4.58, 23.45], [-4.35, 8.37, 21.83], [-2.62, 7.64, 22.99], [2.17, 3.1, 6.8], [0.0, 3.73, 7.09], [2.17, 5.21, 7.14], [-0.0, 5.89, 7.22], [2.17, 2.38, 8.69], [4.34, 5.84, 9.24], [0.0, 3.43, 9.86], [-6.5, 6.59, 10.38], [2.17, 4.19, 11.01], [0.0, 1.6, 11.55], [2.17, 4.11, 13.02], [0.0, 4.8, 13.17], [-6.51, 6.28, 13.17], [-4.34, 6.93, 13.46], [0.0, 3.79, 16.35], [2.17, 4.43, 16.63], [0.0, 5.92, 16.64], [-6.51, 6.6, 16.79], [4.34, 3.08, 18.26], [-6.49, 6.47, 18.82], [2.17, 4.18, 19.42], [-0.07, 1.19, 19.88], [-0.03, 4.93, 20.53], [1.44, 2.66, 21.37], [4.01, 4.64, 22.51], [1.6, 4.69, 24.17], [0.34, 0.68, 23.52], [-6.24, 7.39, 22.78], [2.17, 9.14, 6.8], [0.0, 9.77, 7.09], [-6.5, 5.21, 7.14], [-0.0, 11.93, 7.22], [2.17, 8.42, 8.69], [-4.34, 5.84, 9.24], [0.0, 9.46, 9.86], [2.17, 6.59, 10.38], [2.17, 10.22, 11.01], [0.0, 7.63, 11.55], [2.17, 10.15, 13.02], [0.0, 10.83, 13.17], [2.17, 6.28, 13.17], [4.34, 6.93, 13.46], [0.0, 9.82, 16.35], [2.17, 10.47, 16.63], [0.0, 11.95, 16.64], [2.17, 6.6, 16.79], [-4.34, 3.08, 18.26], [2.2, 6.62, 18.82], [2.06, 10.04, 19.41], [-0.01, 7.2, 19.93], [-0.07, 11.0, 20.62], [1.47, 8.77, 21.58], [-4.34, 4.57, 22.62], [2.38, 9.84, 24.74], [-1.0, 6.01, 23.75], [1.68, 7.01, 22.96], [-2.17, 3.1, 6.8], [-4.33, 3.73, 7.09], [-2.17, 5.21, 7.14], [-4.34, 5.89, 7.22], [-2.17, 2.38, 8.69], [0.0, 5.84, 9.24], [-4.34, 3.43, 9.86], [6.51, 6.59, 10.38], [-2.17, 4.19, 11.01], [4.34, 7.63, 11.55], [-2.17, 4.11, 13.02], [-4.34, 4.8, 13.17], [6.51, 6.28, 13.17], [0.0, 0.89, 13.46], [-4.34, 3.79, 16.35], [-2.17, 4.43, 16.63], [-4.34, 5.92, 16.64], [6.51, 6.6, 16.79], [0.0, 3.08, 18.26], [6.48, 6.51, 18.79], [-2.17, 4.15, 19.39], [4.53, 7.42, 20.17], [-4.51, 4.04, 20.66], [-1.7, 2.57, 21.12], [-0.32, 3.76, 22.21], [-2.92, 5.93, 21.75], [3.78, 6.9, 22.51], [5.88, 7.87, 24.05], [-0.21, 4.33, 37.69], [-2.33, 7.28, 37.69], [2.34, 3.79, 38.07], [-4.89, 7.83, 38.07], [0.17, 6.81, 36.93], [1.62, 1.79, 36.43], [-1.27, 8.82, 35.65], [1.62, 4.81, 35.65], [-1.27, 5.81, 34.89], [3.07, 2.79, 34.51], [-6.06, 6.43, 33.32], [0.62, 3.18, 33.32], [-0.56, 7.81, 33.32], [0.91, 5.82, 33.32], [3.07, 2.79, 32.13], [-1.27, 5.81, 31.72], [1.62, 4.8, 30.98], [-1.27, 8.83, 30.98], [1.62, 1.79, 30.25], [0.18, 6.81, 29.82], [-0.26, 4.4, 28.67], [-2.24, 7.19, 28.65], [2.33, 3.81, 28.58], [-4.85, 7.8, 28.6], [0.24, 6.79, 27.42], [1.59, 1.75, 27.1], [-1.23, 8.8, 26.3], [1.64, 4.83, 25.95], [-1.22, 5.81, 25.56], [3.11, 2.44, 25.18], [-3.1, 2.32, 37.69], [-5.22, 5.27, 37.69], [-0.55, 1.77, 38.07], [-7.78, 5.82, 38.07], [-2.72, 4.8, 36.93], [7.4, 5.81, 36.43], [-4.16, 6.81, 35.65], [-1.27, 2.8, 35.65], [-4.16, 3.8, 34.89], [0.18, 0.78, 34.51], [-0.27, 10.45, 33.32], [6.41, 7.2, 33.32], [-3.45, 5.8, 33.32], [-1.98, 3.8, 33.32], [0.18, 0.78, 32.13], [-4.16, 3.8, 31.72], [-1.27, 2.79, 30.98], [-4.16, 6.81, 30.98], [7.38, 5.82, 30.24], [-2.71, 4.79, 29.82], [-3.16, 2.39, 28.62], [-5.17, 5.22, 28.69], [-0.57, 1.79, 28.63], [-7.77, 5.79, 28.65], [-2.71, 4.79, 27.42], [7.43, 5.78, 27.04], [-4.04, 6.74, 26.27], [-1.24, 2.88, 26.34], [-4.34, 3.87, 25.66], [0.1, 0.9, 25.12], [2.68, 6.34, 37.69], [0.56, 9.3, 37.69], [5.24, 5.8, 38.07], [-1.99, 9.84, 38.07], [3.07, 8.82, 36.93], [4.51, 3.8, 36.43], [1.62, 10.83, 35.65], [4.51, 6.82, 35.65], [1.62, 7.82, 34.89], [5.96, 4.8, 34.51], [-3.16, 8.44, 33.32], [3.52, 5.19, 33.32], [2.33, 9.83, 33.32], [3.8, 7.83, 33.32], [5.96, 4.8, 32.13], [1.62, 7.82, 31.72], [4.51, 6.81, 30.98], [1.62, 10.84, 30.98], [4.51, 3.8, 30.23], [3.07, 8.83, 29.87], [2.63, 6.43, 28.69], [0.6, 9.22, 28.69], [5.22, 5.81, 28.61], [-1.99, 9.8, 28.61], [3.09, 8.84, 27.55], [4.5, 3.79, 27.01], [1.61, 10.85, 26.3], [4.41, 6.8, 26.3], [1.64, 8.06, 25.73], [5.98, 4.78, 25.11]], "largest_force_eV_per_A": 0.024}, "notes_on_the_results": {"warnings": ["The joined cell has rearranged, moving an atom of O in SrBi₂O₄ by 2.6 Å, and another search could end elsewhere.", "The crystals have begun to react or mix, and the values include that. These atoms have lost at least half of their shortest bonds to their own crystal, and are bonded to the other: 2 O of SrBi₂O₄ (from Bi to Si), 2 O of SrBi₂O₄ (from Bi to Nb) and 2 Bi of SrBi₂O₄ (from O to Nb)."]}, "run_times": ["structure search with the learned potential PET-MAD and D3 (202 atoms): 447 s on 16 vCPUs (Intel Xeon).", "r²SCAN+rVV10 potentials and edges of a bulk crystal in our DFT code (14 atoms): 9 s on 16 vCPUs (AMD EPYC).", "HSE06 band edges of a bulk crystal in our DFT code (14 atoms): 13 s on 16 vCPUs (AMD EPYC).", "r²SCAN+rVV10 relaxation of a slab in our DFT code, 7 runs (90 to 202 atoms): 70 to 2,454 s each on 16 vCPUs (Intel Xeon).", "r²SCAN+rVV10 single point of a slab in our DFT code, 3 runs (202 atoms): 284 to 368 s each on 60 vCPUs (AMD EPYC, Intel Xeon).", "r²SCAN+rVV10 single point of a slab in our DFT code, 4 runs (90 to 112 atoms): 94 to 170 s each on 16 vCPUs (Intel Xeon)."]}